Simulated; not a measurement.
{"film": "amorphous In–Ga–Zn oxide (In:Ga:Zn = 1:1:2)", "defect": "an added N₂ molecule", "series": "N₂ molecules in amorphous In–Ga–Zn oxide (In:Ga:Zn = 1:1:2), from site to site", "method": "Plane-wave PAW DFT in our DFT code, at the one k-point (¼, ¼, ¼) and at the film's own fixed lattice. r²SCAN found the structures, with the middle of a smooth cutoff at 330 eV in the searches and then at 540 eV. HSE06, DD-PBE0 and HISS are single points at those structures, at 510 eV. DD-PBE0 has 1/ε∞ = 0.28 of exact exchange, by the film's calculated ε∞, and HISS is a double range-separated hybrid. An even number of electrons was relaxed without spin, and then tested for a lower magnetic state in r²SCAN, but not in the hybrids. \"HSE06, relaxed\" is no single point, but has each structure converged again in HSE06. At each charge DFT relaxed starting structures about the site. Where a first round of those gave a form of the wanted sort, with an even number of electrons, a learned potential proposed more. The lowest form of that sort was taken, which needn't be the lowest in the cell. Where hops were searched, it then settled, step by step, into any lower minimum that it reaches with its charge kept, either over less than 0.2 eV or, if that minimum is no hop away, by a way no higher than its lowest hop. The film wasn't annealed about it. Only whole, neutral N₂ was searched. The first starts lay within about 3.5 Å of the chosen O, and were followed wherever they relaxed to. No dispersion correction was added, which would lower a molecule's energy in the film. Its turning and rattling are treated as harmonic vibrations, which is crude in a wide void. A formation energy counts from the free molecule at rest. The edges are from a 2×2×2 mesh through Γ. Electrons that spread over more than a quarter of the atoms are the band's, and give no value. Atoms' charges and spins, lengths and harmonic wavenumbers are r²SCAN's, the last with all but the defect's own atoms held. A free energy adds the ideal gases, those atoms' modes and an O₂'s spin states, less the chosen O's three modes for each O of the film that those atoms include or replace, and no other change in the film's vibrations or edges. To see whether the glass itself had relaxed, each of r²SCAN's forms was undone and relaxed, which can miss a gain. A form one hop away wasn't, and may include one. It's the end of a hop that was recorded, and others may end lower. In, Ga and Zn count as bonded to O, F or N within 2.65, 2.35 and 2.5 Å, and to Cl within 0.35 more. Two anions are bonded within 2.1 Å, or 2.3 with Cl. A metal's count of O leaves out an added O₂. Its bond to O is broken or made if it passes that length by 0.15 Å on both sides. Coordinates are in Å from the middle of the defect's anions, or from the O that has most of a lone hole, as are a form's distances to the chosen site and to other forms. The film's change leaves out any atom that is added or taken out, with its bonds.", "film's_making": "The film is modelled by 8 cubic, periodic and stoichiometric cells of 162 atoms, with no surface and no hydrogen of their own. A learned potential cooled each from a melt, at 30 K/ps from 1,900 to 700 K, at no pressure. Most compositions were cooled more slowly, but those like this one then tend to crystallise. r²SCAN relaxed the cells to zero pressure, though a cube keeps a shear stress of about 1 GPa, and aged them: it put a vacancy (neutral, and +2) or a proton at each O, or a hydride beside each metal atom, relaxed, undid that and relaxed again, and kept any form that was over 0.04 eV lower with no O–O or metal–metal bond. A wider search can still find lower ones. A sputtered or ALD film isn't made so, and its structure may differ.", "known_errors": "At 30 sites of ten such defects in three compositions, r²SCAN's search was repeated with up to twice the starts and other random shakes. Of their 55 forms, 51 kept their energy within 0.05 eV. The other four differed by 0.3 to 0.5 eV (20 to 35% of r²SCAN's mean gap), two each way, so a search can miss a lower form. In cells four times as large, relaxed again in r²SCAN at the lower cutoff and with no new search, 55 formation energies moved by 0.13 eV, and 39 levels by 0.12 (root mean squares; both about 9% of that gap). Those of charged added O, of two holes and of two trapped electrons moved by up to 0.5. At the same structures, 16 r²SCAN levels differed in VASP by 0.04 eV, and 47 formation energies by 0.08 (root mean squares; 3 and 6% of that gap).", "lab_check": "No energy or level of this defect in an amorphous film was compared with a measurement, so those and their trends with composition are unchecked.", "cell": {"atoms": "In18 Ga18 Zn36 O90", "side_Å": 12.61, "film's_density_g/cm³": 5.67}, "site": "cell 3, site 75, an O that was chosen beside its cell's widest void", "cell's_gap_eV": {"r²SCAN": 1.29, "HSE06": 2.4, "DD-PBE0": 3.38, "HISS": 3.33, "HSE06, relaxed": 2.46}, "charges": [{"charge": "0", "starting_structures": "36", "it_is": "an N₂ molecule", "bonds": ["N–N at 1.093 Å"], "its_anions": [{"atom": "N", "its_metals_(and_how_many_O_each_has)": "none", "Bader_charge_e": -0.04}, {"atom": "N", "its_metals_(and_how_many_O_each_has)": "none", "Bader_charge_e": -0.05}], "from_the_chosen_site_Å": 2.12, "film's_change": {"furthest_move": "In by 1.51 Å", "move_over_0.5_Å": "3 In, 4 Zn and 2 O", "bonds_broken": "1 In–O and 4 Zn–O", "bonds_made": "4 In–O and 5 Zn–O"}, "atoms_within_3.5_Å_xyz": "N 0.46 -0.10 0.28; N -0.46 0.10 -0.28; O -0.49 1.95 1.65; O -0.28 -2.33 1.12; O 2.11 0.00 -1.66; O -0.43 -2.04 -2.13; Zn 1.05 -1.65 2.32; Zn -1.40 -0.54 -2.77; Ga -0.52 3.11 0.21; O 0.32 2.92 -1.42; Zn 1.52 1.88 2.25; In 1.21 1.51 -2.71; In 1.63 -1.97 -2.20; O -2.96 0.02 -1.65; Ga 3.42 0.33 -0.38; Zn -3.12 -1.43 -0.38", "its_own_atoms'_wavenumbers_cm⁻¹": [2396, 232, 221, 165, 153, 132], "formation_energy_eV": {"r²SCAN": 0.96, "HSE06": 1.24, "DD-PBE0": 1.16, "HISS": 0.86, "HSE06, relaxed": 1.25}, "to_add_for_a_free_energy_eV": {"against": "1 bar of N₂"}}], "notes": ["At charge 0, this is the form into which it settled while its hops were searched, 0.20 eV under the first search's lowest in r²SCAN."], "note_on_the_runs": "A run of rough relaxations has up to four, with the time of all and the steps of the longest.", "run_times": ["rough r²SCAN relaxations of a search, in our DFT code, 12 runs (162 to 164 atoms): 72 to 764 s each on 4 vCPUs (AMD EPYC, Intel Xeon).", "relaxations with a learned potential, and not DFT (164 atoms): 7 s on one shared H100.", "r²SCAN relaxation and single point, in our DFT code, 5 runs (162 to 164 atoms): 172 to 291 s each on 8 vCPUs (AMD EPYC, Intel Xeon).", "single points in HSE06, DD-PBE0, HISS, with the search for lower states, in our DFT code, 2 runs (164 atoms): 41 to 53 s each on one H100.", "HSE06 relaxation and single point, in our DFT code, 2 runs (164 atoms): 25 to 27 s each on one H100.", "r²SCAN force constants by finite differences, in our DFT code, 3 runs (162 to 164 atoms): 492 to 1,361 s each on 8 vCPUs (Intel Xeon).", "the molecule N₂ in each method, with its modes, in our DFT code (2 atoms): 185 s on 8 vCPUs (Intel Xeon).", "rough r²SCAN relaxations of a search, in our DFT code (162 atoms): 47 s on 8 vCPUs (AMD EPYC).", "single points in HSE06, DD-PBE0, HISS, with the search for lower states, in our DFT code (162 atoms): 48 s on one H200.", "HSE06 relaxation and single point, in our DFT code (162 atoms): 26 s on one H200.", "single points in r²SCAN, HSE06, DD-PBE0, HISS, with the search for lower states, in our DFT code (162 atoms): 102 s on one H200.", "single points in HSE06, with the search for lower states, in our DFT code (162 atoms): 33 s on one H200."]}